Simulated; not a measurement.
{"material": "R-3m PdCoO₂(01-12) on Pnma SnSe(100)", "family": "metals on semiconductors and insulators", "design": {"substrate": "SnSe", "film": "PdCoO2", "fit": 1}, "method": "One abrupt interface between two stoichiometric slabs in vacuum, at 0 K, with the film strained to the substrate. Indices are on the axes of each space group's standard setting. Each crystal was relaxed beforehand in r²SCAN+rVV10 in VASP. The learned potential PET-MAD ranked its faces and endings, and with D3 chose the arrangement, and but for magnetic metals and some other magnets set the film's thinning and inner displacements and each slab's far face, which DFT holds as they are. r²SCAN+rVV10 in our DFT code (PAW, 480 eV, dipole correction) relaxed up to 6 Å on each side of the interface, and the same atoms of each slab alone, for up to three pairs of endings. The values are those of the pair with the highest work of separation less the cost of its two cuts, which is the potential's less what the bare slabs gain in DFT. Band edges are those of the unstrained bulk crystals in HSE06, plus any spin–orbit shift from r²SCAN in VASP, lined up by the atoms' potentials in each slab's middle, and followed to the interface along any field there.", "check_against_measurements": {"summary": "The barriers were compared with published measurements on 249 pairs, whatever face was measured and with a pair's two barriers related by its measured gap, and were 0.45 eV off for electrons and 0.53 for holes (root mean square), with the largest misses on wide gaps. Their differences between two substrates under one metal beat predicting none, though for electrons only narrowly without the gaps of over 5 eV, but those between two metals on one substrate didn't: they were 0.44 eV off against 0.38, though 70% of those measured at 0.2 eV or more had the right sign. The works were compared with those of 62 pairs, mostly from liquid drops on ceramics or glass and then raised by 28% (the median by which the solid metals' calculated surface energies exceed their liquids' measured surface tensions), and were 0.76 J/m² too high on average, most of all on nitrides, SiC and diamond, and their differences were worse than predicting none (1.04 against 0.54 J/m²). The dipole is unchecked. Where two metals' barriers were calculated to differ by 0.65 eV or more, the measured difference was typically a third of that, so a ranking of metals is the calculation's, and may not hold in real contacts. The 25 electron barriers that were calculated at 0.6 eV or less, with 1.5 eV or more for holes, were 0.5 eV too low on average. About a fifth of the library was added after this comparison: most of its magnets, ordered alloys and semimetals, every crystal of over 24 atoms, and those with Pr, Nd or a noble gas. Eleven electron barriers with those metals, seven of them Cr's, were then 0.77 eV off, or 0.43 without Cr on BN, which was 2.2 eV too low. Three more were stopped unfinished.", "properties": {"electron barrier": {"bar": "missed, with an error in a change of substrate of 0.63 eV, against a bar of 0.40 and 1.31 for predicting no change", "least_change_taken_as_resolved": "0.65 eV"}, "hole barrier": {"bar": "missed, with an error in a change of substrate of 0.80 eV, against a bar of 0.40 and 1.71 for predicting no change", "least_change_taken_as_resolved": "0.8 eV"}}, "failed": {"a barrier's change between two metals on one substrate": "an error of 0.44 eV, against a bar of 0.40 and 0.38 for predicting no change", "work of separation": "an error in a change of 1.04 J/m², against a bar of 0.45 and 0.54 for predicting no change"}}, "warnings": ["Nothing tests how far the two crystals would react in time, or whether this interface could be grown. Other faces, endings or oxygen contents can give very different values."], "caution": "Some of these results are doubtful; see the notes after them.", "substrate": {"formula": "SnSe", "space_group": "Pnma", "lattice_lengths_A": [11.486, 4.112, 4.608], "face": "(100)", "cells_in_the_ending": 1, "outer_planes_before_relaxing": "Sn, Se at 0.3 Å, Se at 2.7 Å", "on_the_relaxed_bare_face": "each element's outermost atom lies at a depth of 0.0 Å for Sn and 0.3 Å for Se", "hse06_gap_eV": 0.98, "r2scan_rvv10_gap_without_spin_orbit_coupling_eV": 0.84, "spin_orbit_coupling_included": true, "bare_ionisation_energy_eV": 4.73, "bare_electron_affinity_eV": 3.75}, "film": {"formula": "PdCoO2", "space_group": "R-3m", "lattice_lengths_A": [2.817, 2.817, 17.74], "face": "(01-12)", "cells_in_the_ending": 1, "outer_planes_before_relaxing": "O, PdCo at 0.5 Å, O at 1.1 Å, O at 2.4 Å", "on_the_relaxed_bare_face": "each element's outermost atom lies at a depth of 0.0 Å for O, 0.6 Å for Co and 0.6 Å for Pd", "note": "The lattice lengths are the unstrained crystal's, and the bare levels the strained film's.", "bare_work_function_eV": 5.11}, "fit": "7 cells of PdCoO₂(01-12) on 6 of SnSe(100), with [6-2-4-1] along [012], in 113.7 Å² and 236 atoms; the film is strained by −1.8% and −4.2% in the plane and +2.8% along its normal", "values": {"electron_barrier_eV": 0.66, "hole_barrier_eV": 0.32, "work_of_separation_J_per_m2": 0.72, "shortest_distance_across_A": 2.27, "interface_dipole_eV": 0.7}, "standard_errors": {}, "definitions": {"electron_barrier_eV": "The substrate's conduction edge less the Fermi level.", "hole_barrier_eV": "The Fermi level less the substrate's valence edge.", "work_of_separation_J_per_m2": "The energy to part the interface into two relaxed slabs, with the film still strained.", "shortest_distance_across_A": "The shortest distance between an atom of the substrate and one of the film.", "interface_dipole_eV": "How far joining raises the film's levels against the substrate's, from where a common vacuum level puts them."}, "search": ["the learned potential PET-MAD, with D3's dispersion, relaxed 32 placings, and has a work of separation of 0.69 J/m² for this one", "SnSe ends, before relaxing and in one cell of its face, in Sn, Se at 0.3 Å, Se at 2.7 Å", "PdCoO₂ ends, before relaxing and in one cell of its face, in O, PdCo at 0.5 Å, O at 1.1 Å, O at 2.4 Å"], "other_endings": [], "bonding": "shortest distance across 2.27 Å (O–Sn, the film's atom first); contacts within 1.17 times their covalent radii and 0.7 Å of both atoms' shortest: O–Sn 1.8 per nm² at 2.27 Å, Co–Sn 1.8 per nm² at 2.74–2.76 Å, Co–Se 0.9 per nm² at 2.77 Å, Pd–Sn 3.5 per nm² at 2.81–3.08 Å", "structure": {"cell_A": [[4.112, 9.216, 0.0], [-12.337, 0.0, 0.0], [0.0, 0.0, 48.0]], "symbols": "Sn Se Se Sn Sn Se Se Sn Sn Se Se Sn Sn Se Se Sn Sn Se Se Sn Sn Se Se Sn Sn Se Se Sn Sn Se Se Sn Sn Se Se Sn Sn Se Se Sn Sn Se Se Sn Sn Se Se Sn Sn Se Se Sn Sn Se Se Sn Sn Se Se Sn Sn Se Se Sn Sn Se Se Sn Sn Se Se Sn Sn Se Se Sn Sn Se Se Sn Sn Se Se Sn Sn Se Se Sn Sn Se Se Sn Sn Se Se Sn O Co Pd O O Co Pd O O Co Pd O O Co Pd O O Co Pd O O Co Pd O O Co Pd O O Co Pd O O Co Pd O O Co Pd O O Co Pd O O Co Pd O O Co Pd O O Co Pd O O Co Pd O O Co Pd O O Co Pd O O Co Pd O O Co Pd O O Co Pd O O Co Pd O O Co Pd O O Co Pd O O Co Pd O O Co Pd O O Co Pd O O Co Pd O O Co Pd O O Co Pd O O Co Pd O O Co Pd O O Co Pd O O Co Pd O O Co Pd O O Co Pd O", "substrate_atoms": 96, "positions_from_the_learned_potential_A": [[-5.16, 4.13, 7.35], [-7.21, 2.27, 7.66], [-5.16, 4.58, 10.05], [-7.21, 1.81, 10.36], [-5.14, 2.87, 13.12], [-7.2, 0.09, 13.45], [-5.14, 2.39, 15.84], [-7.2, 0.56, 16.18], [-5.14, 4.04, 18.86], [-7.2, 2.22, 19.19], [-5.14, 4.52, 21.58], [-7.2, 1.74, 21.92], [-5.2, 2.98, 24.48], [-7.22, 0.11, 25.03], [-5.3, 2.69, 27.15], [-7.07, 0.71, 27.86], [-5.16, 8.73, 7.35], [-7.21, 6.88, 7.66], [-5.16, 9.18, 10.05], [-7.21, 6.42, 10.36], [-5.14, 7.48, 13.12], [-7.2, 4.7, 13.45], [-5.14, 7.0, 15.84], [-7.2, 5.17, 16.18], [-5.14, 8.65, 18.86], [-7.2, 6.82, 19.19], [-5.14, 9.13, 21.58], [-7.2, 6.35, 21.92], [-5.05, 7.42, 24.73], [-7.26, 4.84, 24.85], [-4.83, 6.85, 27.58], [-6.9, 4.95, 27.79], [-1.04, 4.13, 7.35], [-3.1, 2.27, 7.66], [-1.05, 4.58, 10.05], [-3.1, 1.81, 10.36], [-1.03, 2.87, 13.12], [-3.08, 0.09, 13.45], [-1.03, 2.39, 15.84], [-3.08, 0.56, 16.18], [-1.03, 4.04, 18.86], [-3.08, 2.22, 19.19], [-1.03, 4.52, 21.58], [-3.08, 1.74, 21.92], [-0.98, 2.84, 24.64], [-3.19, 0.27, 25.08], [-0.87, 2.38, 27.37], [-2.93, 0.72, 27.76], [-1.04, 8.73, 7.35], [-3.1, 6.88, 7.66], [-1.05, 9.18, 10.05], [-3.1, 6.42, 10.36], [-1.03, 7.48, 13.12], [-3.08, 4.7, 13.45], [-1.03, 7.0, 15.84], [-3.08, 5.17, 16.18], [-1.03, 8.65, 18.86], [-3.08, 6.82, 19.19], [-1.03, 9.13, 21.58], [-3.08, 6.35, 21.92], [-1.05, 7.57, 24.53], [-3.02, 4.65, 24.98], [-1.03, 7.05, 27.17], [-2.81, 5.08, 27.75], [-9.27, 4.13, 7.35], [1.01, 2.27, 7.66], [-9.27, 4.58, 10.05], [-11.33, 1.81, 10.36], [-9.25, 2.87, 13.12], [-11.31, 0.09, 13.45], [-9.25, 2.39, 15.84], [-11.31, 0.56, 16.18], [-9.25, 4.04, 18.86], [-11.31, 2.22, 19.19], [-9.25, 4.52, 21.58], [-11.31, 1.74, 21.92], [-9.23, 2.95, 24.84], [-11.23, 0.03, 24.76], [-9.26, 2.43, 27.71], [-11.22, 0.42, 27.61], [3.07, 8.73, 7.35], [1.01, 6.88, 7.66], [3.07, 9.18, 10.05], [1.01, 6.42, 10.36], [3.08, 7.48, 13.12], [1.03, 4.7, 13.45], [3.08, 7.0, 15.84], [1.03, 5.17, 16.18], [3.08, 8.65, 18.86], [1.03, 6.82, 19.19], [3.08, 9.13, 21.58], [1.03, 6.35, 21.92], [3.04, 7.6, 24.86], [1.05, 4.73, 24.99], [2.86, 7.6, 27.8], [1.06, 5.48, 27.7], [-0.76, 3.14, 40.65], [-2.06, 4.23, 40.02], [1.05, 3.55, 40.0], [-2.95, 2.65, 39.49], [-1.64, 4.32, 38.22], [-2.45, 2.76, 37.65], [0.2, 4.74, 37.62], [-3.85, 3.83, 37.04], [-1.93, 2.88, 35.82], [-3.33, 3.95, 35.22], [-0.1, 3.29, 35.22], [-4.14, 2.39, 34.62], [-2.81, 4.07, 33.4], [-3.61, 2.5, 32.8], [-0.97, 4.47, 32.82], [0.87, 4.88, 32.23], [-3.09, 2.6, 30.96], [1.32, 4.96, 30.42], [-1.22, 3.03, 30.4], [0.6, 3.44, 29.8], [-6.64, 1.82, 40.65], [-7.93, 2.92, 40.02], [-4.83, 2.23, 40.0], [-8.82, 1.33, 39.49], [-7.52, 3.01, 38.22], [-8.33, 1.44, 37.65], [-5.68, 3.42, 37.62], [-9.72, 2.52, 37.04], [-7.8, 1.56, 35.82], [-9.2, 2.63, 35.22], [-5.97, 1.98, 35.22], [-10.01, 1.07, 34.62], [-8.67, 2.75, 33.41], [-9.48, 1.19, 32.8], [-6.84, 3.16, 32.83], [-5.0, 3.57, 32.21], [-8.97, 1.29, 30.97], [-4.53, 3.66, 30.41], [-7.1, 1.71, 30.46], [-5.29, 2.11, 29.86], [-0.17, 0.51, 40.65], [-1.47, 1.6, 40.02], [-10.7, 0.91, 40.0], [-2.36, 0.02, 39.49], [-1.05, 1.69, 38.22], [-1.86, 0.13, 37.65], [0.78, 2.1, 37.62], [-3.26, 1.2, 37.04], [-1.34, 0.24, 35.82], [-2.74, 1.31, 35.22], [-11.85, 0.66, 35.22], [0.56, 8.97, 34.63], [-2.21, 1.43, 33.41], [1.08, 9.08, 32.81], [-0.38, 1.85, 32.81], [-10.88, 2.26, 32.18], [1.59, 9.17, 30.99], [-10.38, 2.37, 30.36], [-0.69, 0.4, 30.45], [-11.19, 0.81, 29.81], [-1.94, 8.41, 40.65], [-7.35, 0.28, 40.02], [-0.13, 8.81, 40.0], [-4.12, 7.92, 39.49], [-6.93, 0.37, 38.22], [-3.63, 8.03, 37.65], [-5.09, 0.79, 37.62], [-5.02, 9.1, 37.04], [-3.1, 8.14, 35.82], [-4.5, 9.21, 35.22], [-1.27, 8.56, 35.22], [-5.31, 7.65, 34.62], [-8.09, 0.11, 33.41], [-4.79, 7.77, 32.8], [-6.25, 0.52, 32.84], [-4.42, 0.94, 32.22], [-4.29, 7.89, 30.96], [-3.95, 1.01, 30.39], [-2.42, 8.3, 30.4], [-0.6, 8.68, 29.81], [-7.81, 7.09, 40.65], [3.23, 8.18, 40.02], [-6.0, 7.5, 40.0], [2.34, 6.6, 39.49], [3.65, 8.27, 38.22], [2.84, 6.71, 37.65], [-6.85, 8.69, 37.62], [1.44, 7.78, 37.04], [-8.98, 6.83, 35.82], [1.96, 7.9, 35.22], [-7.15, 7.24, 35.22], [1.15, 6.33, 34.63], [2.48, 8.01, 33.41], [1.67, 6.45, 32.81], [-8.02, 8.43, 32.83], [-6.19, 8.84, 32.24], [2.17, 6.54, 30.98], [-5.75, 8.93, 30.44], [-8.33, 6.98, 30.42], [-6.53, 7.43, 29.82], [-1.35, 5.77, 40.65], [-2.65, 6.86, 40.02], [0.46, 6.18, 40.0], [-3.53, 5.28, 39.49], [-2.23, 6.96, 38.22], [-3.04, 5.39, 37.65], [-0.39, 7.37, 37.62], [-4.43, 6.46, 37.04], [-2.51, 5.51, 35.82], [-3.91, 6.58, 35.22], [-0.68, 5.93, 35.22], [-4.73, 5.02, 34.61], [-3.39, 6.7, 33.4], [-4.2, 5.14, 32.79], [-1.57, 7.1, 32.8], [0.27, 7.52, 32.22], [-3.71, 5.27, 30.94], [0.73, 7.61, 30.43], [-1.86, 5.65, 30.38], [-0.01, 6.05, 29.8], [-7.22, 4.46, 40.65], [-8.52, 5.55, 40.02], [-5.42, 4.86, 40.0], [-9.41, 3.97, 39.49], [-8.1, 5.64, 38.22], [-8.91, 4.08, 37.65], [-6.27, 6.05, 37.62], [2.03, 5.15, 37.04], [-8.39, 4.19, 35.82], [-9.79, 5.26, 35.22], [-6.56, 4.61, 35.22], [-10.6, 3.7, 34.62], [-9.26, 5.38, 33.41], [-10.07, 3.81, 32.8], [-7.43, 5.8, 32.8], [-5.6, 6.21, 32.18], [-9.56, 3.92, 30.98], [-5.14, 6.35, 30.34], [-7.71, 4.34, 30.45], [-5.88, 4.75, 29.77]], "relaxed_positions_A": [[-5.16, 4.13, 7.35], [-7.21, 2.27, 7.66], [-5.16, 4.58, 10.05], [-7.21, 1.81, 10.36], [-5.14, 2.87, 13.12], [-7.2, 0.09, 13.45], [-5.14, 2.39, 15.84], [-7.2, 0.56, 16.18], [-5.14, 4.04, 18.86], [-7.2, 2.22, 19.19], [-5.14, 4.52, 21.58], [-7.2, 1.74, 21.92], [-5.24, 2.98, 24.43], [-7.26, 0.05, 25.07], [-5.35, 2.63, 27.11], [-7.15, 0.67, 27.85], [-5.16, 8.73, 7.35], [-7.21, 6.88, 7.66], [-5.16, 9.18, 10.05], [-7.21, 6.42, 10.36], [-5.14, 7.48, 13.12], [-7.2, 4.7, 13.45], [-5.14, 7.0, 15.84], [-7.2, 5.17, 16.18], [-5.14, 8.65, 18.86], [-7.2, 6.82, 19.19], [-5.14, 9.13, 21.58], [-7.2, 6.35, 21.92], [-5.11, 7.39, 24.72], [-7.29, 4.85, 24.87], [-4.86, 6.76, 27.62], [-6.92, 4.88, 27.79], [-1.04, 4.13, 7.35], [-3.1, 2.27, 7.66], [-1.05, 4.58, 10.05], [-3.1, 1.81, 10.36], [-1.03, 2.87, 13.12], [-3.08, 0.09, 13.45], [-1.03, 2.39, 15.84], [-3.08, 0.56, 16.18], [-1.03, 4.04, 18.86], [-3.08, 2.22, 19.19], [-1.03, 4.52, 21.58], [-3.08, 1.74, 21.92], [-0.99, 2.83, 24.6], [-3.24, 0.26, 25.12], [-0.83, 2.38, 27.32], [-2.95, 0.81, 27.78], [-1.04, 8.73, 7.35], [-3.1, 6.88, 7.66], [-1.05, 9.18, 10.05], [-3.1, 6.42, 10.36], [-1.03, 7.48, 13.12], [-3.08, 4.7, 13.45], [-1.03, 7.0, 15.84], [-3.08, 5.17, 16.18], [-1.03, 8.65, 18.86], [-3.08, 6.82, 19.19], [-1.03, 9.13, 21.58], [-3.08, 6.35, 21.92], [-1.08, 7.53, 24.56], [-3.05, 4.61, 24.97], [-1.06, 6.94, 27.19], [-2.84, 4.97, 27.74], [-9.27, 4.13, 7.35], [1.01, 2.27, 7.66], [-9.27, 4.58, 10.05], [-11.33, 1.81, 10.36], [-9.25, 2.87, 13.12], [-11.31, 0.09, 13.45], [-9.25, 2.39, 15.84], [-11.31, 0.56, 16.18], [-9.25, 4.04, 18.86], [-11.31, 2.22, 19.19], [-9.25, 4.52, 21.58], [-11.31, 1.74, 21.92], [-9.23, 2.91, 24.81], [-11.27, 0.01, 24.75], [-9.31, 2.39, 27.68], [-11.24, 0.34, 27.62], [3.07, 8.73, 7.35], [1.01, 6.88, 7.66], [3.07, 9.18, 10.05], [1.01, 6.42, 10.36], [3.08, 7.48, 13.12], [1.03, 4.7, 13.45], [3.08, 7.0, 15.84], [1.03, 5.17, 16.18], [3.08, 8.65, 18.86], [1.03, 6.82, 19.19], [3.08, 9.13, 21.58], [1.03, 6.35, 21.92], [2.98, 7.6, 24.88], [1.06, 4.68, 25.01], [2.75, 7.64, 27.8], [1.1, 5.43, 27.71], [-0.75, 3.13, 40.65], [-2.05, 4.23, 40.02], [1.05, 3.54, 39.99], [-2.94, 2.65, 39.48], [-1.63, 4.32, 38.22], [-2.45, 2.76, 37.64], [0.2, 4.73, 37.62], [-3.84, 3.83, 37.03], [-1.92, 2.87, 35.82], [-3.32, 3.94, 35.22], [-0.09, 3.29, 35.22], [-4.13, 2.38, 34.62], [-2.8, 4.06, 33.4], [-3.6, 2.49, 32.8], [-0.96, 4.47, 32.82], [0.87, 4.88, 32.23], [-3.08, 2.6, 30.98], [1.35, 4.96, 30.39], [-1.21, 3.02, 30.47], [0.59, 3.42, 29.83], [-6.63, 1.82, 40.65], [-7.93, 2.91, 40.02], [-4.82, 2.22, 39.99], [-8.81, 1.33, 39.48], [-7.51, 3.0, 38.22], [-8.32, 1.44, 37.64], [-5.67, 3.42, 37.62], [-9.71, 2.51, 37.03], [-7.8, 1.56, 35.82], [-9.19, 2.62, 35.22], [-5.96, 1.97, 35.22], [-10.01, 1.06, 34.62], [-8.66, 2.75, 33.4], [-9.47, 1.19, 32.8], [-6.83, 3.16, 32.82], [-5.0, 3.57, 32.21], [-8.95, 1.29, 30.99], [-4.5, 3.66, 30.42], [-7.07, 1.7, 30.47], [-5.26, 2.12, 29.85], [-0.17, 0.5, 40.65], [-1.47, 1.59, 40.02], [-10.7, 0.91, 39.99], [-2.35, 0.01, 39.48], [-1.05, 1.68, 38.22], [-1.86, 0.12, 37.64], [0.79, 2.1, 37.62], [-3.25, 1.19, 37.03], [-1.33, 0.24, 35.82], [-2.73, 1.31, 35.22], [-11.84, 0.65, 35.22], [0.57, 8.96, 34.63], [-2.21, 1.42, 33.41], [1.09, 9.08, 32.81], [-0.37, 1.84, 32.82], [-10.87, 2.25, 32.2], [1.6, 9.17, 31.0], [-10.37, 2.37, 30.38], [-0.67, 0.39, 30.47], [-11.18, 0.81, 29.84], [-1.93, 8.4, 40.65], [-7.34, 0.28, 40.02], [-0.12, 8.81, 39.99], [-4.12, 7.91, 39.48], [-6.92, 0.37, 38.22], [-3.62, 8.02, 37.64], [-5.08, 0.78, 37.62], [-5.02, 9.09, 37.03], [-3.1, 8.14, 35.82], [-4.49, 9.21, 35.22], [-1.26, 8.55, 35.22], [-5.31, 7.64, 34.62], [-8.08, 0.11, 33.41], [-4.78, 7.76, 32.8], [-6.24, 0.52, 32.84], [-4.42, 0.93, 32.22], [-4.28, 7.88, 30.98], [-3.91, 1.02, 30.36], [-2.4, 8.3, 30.42], [-0.57, 8.67, 29.82], [-7.8, 7.08, 40.65], [3.23, 8.18, 40.02], [-6.0, 7.49, 39.99], [2.35, 6.6, 39.48], [3.65, 8.27, 38.22], [2.84, 6.71, 37.64], [-6.85, 8.68, 37.62], [1.45, 7.78, 37.03], [-8.97, 6.82, 35.82], [1.97, 7.89, 35.22], [-7.14, 7.24, 35.22], [1.16, 6.33, 34.63], [2.49, 8.01, 33.41], [1.68, 6.44, 32.81], [-8.01, 8.42, 32.83], [-6.18, 8.84, 32.25], [2.18, 6.54, 31.0], [-5.72, 8.93, 30.46], [-8.31, 6.98, 30.48], [-6.52, 7.44, 29.86], [-1.34, 5.77, 40.65], [-2.64, 6.86, 40.02], [0.46, 6.17, 39.99], [-3.53, 5.28, 39.48], [-2.22, 6.95, 38.22], [-3.03, 5.39, 37.64], [-0.39, 7.37, 37.62], [-4.43, 6.46, 37.03], [-2.51, 5.51, 35.82], [-3.91, 6.57, 35.22], [-0.68, 5.92, 35.22], [-4.72, 5.01, 34.62], [-3.39, 6.69, 33.4], [-4.2, 5.14, 32.79], [-1.56, 7.1, 32.8], [0.28, 7.51, 32.23], [-3.7, 5.27, 30.96], [0.75, 7.6, 30.44], [-1.84, 5.65, 30.41], [-0.0, 6.06, 29.82], [-7.22, 4.45, 40.65], [-8.51, 5.54, 40.02], [-5.41, 4.86, 39.99], [-9.4, 3.96, 39.48], [-8.1, 5.63, 38.22], [-8.91, 4.07, 37.64], [-6.26, 6.05, 37.62], [2.03, 5.14, 37.03], [-8.38, 4.19, 35.82], [-9.78, 5.26, 35.22], [-6.55, 4.6, 35.22], [-10.59, 3.69, 34.62], [-9.25, 5.37, 33.41], [-10.07, 3.81, 32.8], [-7.42, 5.79, 32.81], [-5.59, 6.2, 32.19], [-9.55, 3.92, 30.98], [-5.12, 6.35, 30.34], [-7.7, 4.33, 30.46], [-5.86, 4.74, 29.79]], "largest_force_eV_per_A": 0.034}, "notes_on_the_results": {"known_limit": "Against measurements of liquid metals on crystals with a gap, this method's works of separation did worse than predicting no change. They are those of ideal, clean faces, and can be many times the measured ones, above all on diamond, SiC and nitrides. "}, "run_times": ["structure search with the learned potential PET-MAD and D3 (236 atoms): 449 s on 16 vCPUs (AMD EPYC).", "r²SCAN+rVV10 potentials and edges of a bulk crystal in our DFT code (8 atoms): 18 s on 16 vCPUs (AMD EPYC).", "HSE06 band edges of a bulk crystal in our DFT code (8 atoms): 15 s on 16 vCPUs (AMD EPYC).", "r²SCAN+rVV10 relaxation of a slab in our DFT code, 3 runs (96 to 236 atoms): 61 to 1,520 s each on 16 vCPUs (AMD EPYC).", "r²SCAN+rVV10 single point of a slab in our DFT code (236 atoms): 705 s on 60 vCPUs (Intel Xeon).", "r²SCAN+rVV10 single point of a slab in our DFT code, 2 runs (96 to 140 atoms): 108 to 286 s each on 16 vCPUs (Intel Xeon)."]}